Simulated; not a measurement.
{"material": "P4/mmm NbRu(101) on Pm-3m BaZrO₃(100)", "family": "metals on semiconductors and insulators", "design": {"substrate": "BaZrO3", "film": "NbRu", "fit": 1}, "method": "One abrupt interface between two stoichiometric slabs in vacuum, at 0 K, with the film strained to the substrate. Indices are on the axes of each space group's standard setting. Each crystal was relaxed beforehand in r²SCAN+rVV10 in VASP. The learned potential PET-MAD ranked its faces and endings, and with D3 chose the arrangement, and but for magnetic metals and some other magnets set the film's thinning and inner displacements and each slab's far face, which DFT holds as they are. r²SCAN+rVV10 in our DFT code (PAW, 480 eV, dipole correction) relaxed up to 6 Å on each side of the interface, and the same atoms of each slab alone, for up to three pairs of endings. The values are those of the pair with the highest work of separation less the cost of its two cuts, which is the potential's less what the bare slabs gain in DFT. Band edges are those of the unstrained bulk crystals in HSE06, plus any spin–orbit shift from r²SCAN in VASP, lined up by the atoms' potentials in each slab's middle, and followed to the interface along any field there.", "check_against_measurements": {"summary": "The barriers were compared with published measurements on 249 pairs, whatever face was measured and with a pair's two barriers related by its measured gap, and were 0.45 eV off for electrons and 0.53 for holes (root mean square), with the largest misses on wide gaps. Their differences between two substrates under one metal beat predicting none, though for electrons only narrowly without the gaps of over 5 eV, but those between two metals on one substrate didn't: they were 0.44 eV off against 0.38, though 70% of those measured at 0.2 eV or more had the right sign. The works were compared with those of 62 pairs, mostly from liquid drops on ceramics or glass and then raised by 28% (the median by which the solid metals' calculated surface energies exceed their liquids' measured surface tensions), and were 0.76 J/m² too high on average, most of all on nitrides, SiC and diamond, and their differences were worse than predicting none (1.04 against 0.54 J/m²). The dipole is unchecked. Where two metals' barriers were calculated to differ by 0.65 eV or more, the measured difference was typically a third of that, so a ranking of metals is the calculation's, and may not hold in real contacts. The 25 electron barriers that were calculated at 0.6 eV or less, with 1.5 eV or more for holes, were 0.5 eV too low on average. About a fifth of the library was added after this comparison: most of its magnets, ordered alloys and semimetals, every crystal of over 24 atoms, and those with Pr, Nd or a noble gas. Eleven electron barriers with those metals, seven of them Cr's, were then 0.77 eV off, or 0.43 without Cr on BN, which was 2.2 eV too low. Three more were stopped unfinished.", "properties": {"electron barrier": {"bar": "missed, with an error in a change of substrate of 0.63 eV, against a bar of 0.40 and 1.31 for predicting no change", "least_change_taken_as_resolved": "0.65 eV"}, "hole barrier": {"bar": "missed, with an error in a change of substrate of 0.80 eV, against a bar of 0.40 and 1.71 for predicting no change", "least_change_taken_as_resolved": "0.8 eV"}}, "failed": {"a barrier's change between two metals on one substrate": "an error of 0.44 eV, against a bar of 0.40 and 0.38 for predicting no change", "work of separation": "an error in a change of 1.04 J/m², against a bar of 0.45 and 0.54 for predicting no change"}}, "known_limit": "Against measurements of liquid metals on crystals with a gap, this method's works of separation did worse than predicting no change. They are those of ideal, clean faces, and can be many times the measured ones, above all on diamond, SiC and nitrides.", "warnings": ["Nothing tests how far the two crystals would react in time, or whether this interface could be grown. Other faces, endings or oxygen contents can give very different values."], "substrate": {"formula": "BaZrO3", "space_group": "Pm-3m", "lattice_lengths_A": [4.195, 4.195, 4.195], "face": "(100)", "cells_in_the_ending": 1, "outer_planes_before_relaxing": "ZrO₂, BaO at 2.1 Å", "on_the_relaxed_bare_face": "each element's outermost atom lies at a depth of 0.0 Å for O, 0.0 Å for Zr and 1.9 Å for Ba", "hse06_gap_eV": 4.68, "r2scan_rvv10_gap_without_spin_orbit_coupling_eV": 3.74, "spin_orbit_coupling_included": true, "bare_ionisation_energy_eV": 6.45, "bare_electron_affinity_eV": 1.77}, "film": {"formula": "NbRu", "space_group": "P4/mmm", "lattice_lengths_A": [3.039, 3.039, 3.399], "face": "(101)", "cells_in_the_ending": 1, "outer_planes_before_relaxing": "NbRu, NbRu at 2.3 Å", "on_the_relaxed_bare_face": "each element's outermost atom lies at a depth of 0.0 Å for Nb and 0.3 Å for Ru", "note": "The lattice lengths are the unstrained crystal's, and the bare levels the strained film's.", "bare_work_function_eV": 4.54}, "fit": "4 cells of NbRu(101) on 3 of BaZrO₃(100), with [010] along [011], in 52.8 Å² and 123 atoms; the film is strained by −2.4% and −2.4% in the plane and +2.9% along its normal", "values": {"electron_barrier_eV": 0.9, "hole_barrier_eV": 3.78, "work_of_separation_J_per_m2": 2.31, "shortest_distance_across_A": 2.09, "interface_dipole_eV": 1.87}, "standard_errors": {}, "definitions": {"electron_barrier_eV": "The substrate's conduction edge less the Fermi level.", "hole_barrier_eV": "The Fermi level less the substrate's valence edge.", "work_of_separation_J_per_m2": "The energy to part the interface into two relaxed slabs, with the film still strained.", "shortest_distance_across_A": "The shortest distance between an atom of the substrate and one of the film.", "interface_dipole_eV": "How far joining raises the film's levels against the substrate's, from where a common vacuum level puts them."}, "search": ["the learned potential PET-MAD, with D3's dispersion, relaxed 32 placings of 2 pairs of endings, and has a work of separation of 2.56 J/m² for this one", "BaZrO₃ ends, before relaxing and in one cell of its face, in ZrO₂, BaO at 2.1 Å", "NbRu ends, before relaxing and in one cell of its face, in NbRu, NbRu at 2.3 Å"], "other_endings": ["in the same DFT with BaZrO₃ ending in BaO, ZrO₂ at 2.1 Å, which ranks 0.84 J/m² behind: electron barrier 0.59 eV, hole barrier 4.08 eV, dipole +3.77 eV and work of separation 1.47 J/m², with a bare ionisation energy of 4.85 eV for BaZrO₃ and Nb–O nearest across (its joined cell's furthest atom, of Nb, moved 0.80 Å)"], "bonding": "shortest distance across 2.09 Å (Nb–O, the film's atom first); contacts within 1.17 times their covalent radii and 0.7 Å of both atoms' shortest: Nb–O 7.6 per nm² at 2.09–2.11 Å, Ru–Zr 5.7 per nm² at 2.64–3.09 Å", "structure": {"cell_A": [[4.195, 4.195, 0.0], [-8.389, 4.195, 0.0], [0.0, 0.0, 46.08]], "symbols": "Ba O Zr O O Ba O Zr O O Ba O Zr O O Ba O Zr O O Ba O Zr O O Ba O Zr O O Ba O Zr O O Ba O Zr O O Ba O Zr O O Ba O Zr O O Ba O Zr O O Ba O Zr O O Ba O Zr O O Ba O Zr O O Ba O Zr O O Nb Ru Nb Ru Nb Ru Nb Ru Nb Ru Nb Ru Nb Ru Nb Ru Nb Ru Nb Ru Nb Ru Nb Ru Nb Ru Nb Ru Nb Ru Nb Ru Nb Ru Nb Ru Nb Ru Nb Ru Nb Ru Nb Ru Nb Ru Nb Ru", "substrate_atoms": 75, "positions_from_the_learned_potential_A": [[-4.19, 4.2, 6.68], [-2.11, 6.29, 6.53], [-2.1, 6.29, 8.57], [-4.2, 6.29, 8.6], [-2.1, 4.19, 8.6], [-4.19, 4.19, 10.75], [-2.1, 6.29, 10.72], [-2.1, 6.29, 12.81], [-4.19, 6.29, 12.81], [-2.1, 4.19, 12.81], [-4.19, 4.19, 14.91], [-2.1, 6.29, 14.91], [-2.1, 6.29, 17.01], [-4.19, 6.29, 17.01], [-2.1, 4.19, 17.01], [-4.19, 4.19, 19.11], [-2.1, 6.29, 19.11], [-2.1, 6.3, 21.19], [-4.21, 6.29, 21.16], [-2.09, 4.2, 21.28], [-4.32, 4.33, 23.2], [-2.35, 6.54, 23.26], [-1.92, 6.12, 25.2], [-4.1, 6.15, 25.65], [-2.1, 4.2, 24.66], [-8.38, 4.2, 6.68], [2.09, 2.09, 6.53], [-6.29, 6.29, 8.57], [-0.0, 2.09, 8.6], [-6.29, 4.19, 8.6], [-4.19, 8.39, 10.75], [-6.29, 6.29, 10.72], [2.1, 2.1, 12.81], [0.0, 2.1, 12.81], [-6.29, 4.19, 12.81], [0.0, 0.0, 14.91], [2.1, 2.1, 14.91], [2.1, 2.1, 17.01], [0.0, 2.1, 17.01], [-6.29, 4.19, 17.01], [0.0, 0.0, 19.11], [2.1, 2.1, 19.11], [2.1, 2.1, 21.15], [0.02, 2.09, 21.16], [-6.29, 4.21, 21.16], [0.0, 0.0, 23.34], [2.1, 2.1, 23.46], [-6.29, 6.29, 25.66], [-0.1, 2.23, 25.65], [-6.16, 4.1, 25.65], [0.01, 4.2, 6.68], [-2.11, 2.09, 6.53], [-2.1, 2.1, 8.57], [-0.0, 6.29, 8.6], [2.1, 4.19, 8.6], [0.0, 4.19, 10.75], [-2.1, 2.1, 10.72], [-2.1, 2.1, 12.81], [-0.0, 6.29, 12.81], [2.1, 4.19, 12.81], [0.0, 4.19, 14.91], [-2.1, 2.1, 14.91], [-2.1, 2.1, 17.01], [-0.0, 6.29, 17.01], [2.1, 4.19, 17.01], [0.0, 4.19, 19.11], [-2.1, 2.1, 19.11], [-2.09, 2.09, 21.19], [-4.19, 2.1, 21.28], [2.1, 4.18, 21.16], [0.13, 4.07, 23.21], [-1.84, 1.85, 23.26], [-2.27, 2.28, 25.2], [-4.19, 2.1, 24.66], [1.95, 4.29, 25.65], [0.78, 5.53, 39.55], [-1.83, 6.04, 39.3], [-4.99, 2.91, 37.12], [-0.25, 4.46, 37.34], [0.43, 5.86, 34.84], [-2.19, 6.38, 34.84], [-5.74, 3.62, 32.6], [-1.04, 5.23, 32.34], [-0.0, 6.29, 30.1], [-2.6, 6.78, 30.2], [-5.81, 3.73, 27.66], [-1.03, 5.22, 28.02], [-4.46, 6.58, 39.55], [1.32, 2.89, 39.3], [2.35, 3.96, 37.12], [-5.49, 5.5, 37.34], [-4.81, 6.91, 34.84], [0.96, 3.24, 34.84], [1.57, 4.72, 32.6], [-6.28, 6.28, 32.42], [3.15, 3.16, 30.28], [0.51, 3.67, 30.22], [1.62, 4.65, 27.65], [-6.29, 6.29, 28.25], [-1.31, 3.43, 39.55], [-3.93, 3.94, 39.3], [-2.89, 5.01, 37.12], [-2.34, 2.36, 37.34], [-1.67, 3.76, 34.84], [-4.29, 4.29, 34.84], [-3.64, 5.72, 32.6], [-3.15, 3.14, 32.34], [-2.1, 4.19, 30.09], [-4.72, 4.71, 30.22], [-3.73, 5.81, 27.65], [-3.16, 3.16, 28.02], [-6.56, 4.48, 39.55], [-0.78, 0.79, 39.3], [0.25, 1.86, 37.12], [-3.39, 7.6, 37.34], [-6.91, 4.81, 34.84], [-1.14, 1.14, 34.84], [-0.53, 2.62, 32.6], [-4.19, 8.38, 32.41], [1.03, 1.04, 30.28], [-1.61, 1.6, 30.19], [-0.46, 2.57, 27.66], [-4.19, 8.38, 28.28]], "relaxed_positions_A": [[-4.19, 4.2, 6.68], [-2.11, 6.29, 6.53], [-2.1, 6.29, 8.57], [-4.2, 6.29, 8.6], [-2.1, 4.19, 8.6], [-4.19, 4.19, 10.75], [-2.1, 6.29, 10.72], [-2.1, 6.29, 12.81], [-4.19, 6.29, 12.81], [-2.1, 4.19, 12.81], [-4.19, 4.19, 14.91], [-2.1, 6.29, 14.91], [-2.1, 6.29, 17.01], [-4.19, 6.29, 17.01], [-2.1, 4.19, 17.01], [-4.19, 4.19, 19.11], [-2.1, 6.29, 19.11], [-2.11, 6.3, 21.2], [-4.21, 6.29, 21.13], [-2.1, 4.2, 21.28], [-4.32, 4.32, 23.22], [-2.37, 6.56, 23.26], [-1.93, 6.12, 25.21], [-4.11, 6.17, 25.67], [-2.1, 4.19, 24.66], [-8.38, 4.2, 6.68], [2.09, 2.09, 6.53], [-6.29, 6.29, 8.57], [-0.0, 2.09, 8.6], [-6.29, 4.19, 8.6], [-4.19, 8.39, 10.75], [-6.29, 6.29, 10.72], [2.1, 2.1, 12.81], [0.0, 2.1, 12.81], [-6.29, 4.19, 12.81], [0.0, 0.0, 14.91], [2.1, 2.1, 14.91], [2.1, 2.1, 17.01], [0.0, 2.1, 17.01], [-6.29, 4.19, 17.01], [0.0, 0.0, 19.11], [2.1, 2.1, 19.11], [2.1, 2.1, 21.17], [0.02, 2.1, 21.13], [-6.29, 4.21, 21.13], [-0.0, 0.0, 23.43], [2.1, 2.1, 23.43], [-6.29, 6.3, 25.63], [-0.09, 2.22, 25.67], [-6.17, 4.1, 25.67], [0.01, 4.2, 6.68], [-2.11, 2.09, 6.53], [-2.1, 2.1, 8.57], [-0.0, 6.29, 8.6], [2.1, 4.19, 8.6], [0.0, 4.19, 10.75], [-2.1, 2.1, 10.72], [-2.1, 2.1, 12.81], [0.0, 6.29, 12.81], [2.1, 4.19, 12.81], [0.0, 4.19, 14.91], [-2.1, 2.1, 14.91], [-2.1, 2.1, 17.01], [0.0, 6.29, 17.01], [2.1, 4.19, 17.01], [0.0, 4.19, 19.11], [-2.1, 2.1, 19.11], [-2.09, 2.09, 21.21], [-4.2, 2.1, 21.28], [2.09, 4.18, 21.13], [0.13, 4.07, 23.22], [-1.83, 1.82, 23.26], [-2.27, 2.27, 25.21], [-4.19, 2.1, 24.66], [1.97, 4.28, 25.67], [0.71, 5.59, 39.58], [-1.91, 6.1, 39.33], [-5.07, 2.97, 37.15], [-0.32, 4.52, 37.37], [0.36, 5.92, 34.87], [-2.26, 6.44, 34.87], [-5.71, 3.59, 32.6], [-1.04, 5.23, 32.35], [-0.0, 6.28, 30.11], [-2.62, 6.8, 30.25], [-5.83, 3.75, 27.7], [-1.05, 5.24, 28.03], [-4.53, 6.64, 39.58], [1.24, 2.95, 39.33], [2.27, 4.02, 37.15], [-5.57, 5.56, 37.37], [-4.89, 6.97, 34.87], [0.88, 3.3, 34.87], [1.56, 4.72, 32.63], [-6.26, 6.25, 32.52], [3.14, 3.16, 30.36], [0.51, 3.67, 30.24], [1.63, 4.64, 27.71], [-6.29, 6.29, 28.27], [-1.39, 3.49, 39.58], [-4.0, 4.0, 39.33], [-2.97, 5.07, 37.15], [-2.42, 2.42, 37.37], [-1.74, 3.82, 34.87], [-4.36, 4.35, 34.87], [-3.61, 5.69, 32.6], [-3.15, 3.14, 32.35], [-2.1, 4.19, 30.11], [-4.73, 4.72, 30.24], [-3.75, 5.83, 27.71], [-3.16, 3.15, 28.03], [-6.63, 4.54, 39.58], [-0.86, 0.85, 39.33], [0.18, 1.92, 37.15], [-3.47, 7.66, 37.37], [-6.98, 4.87, 34.87], [-1.22, 1.2, 34.87], [-0.54, 2.62, 32.64], [-4.17, 8.36, 32.51], [1.03, 1.04, 30.36], [-1.6, 1.59, 30.24], [-0.45, 2.56, 27.71], [-4.19, 8.38, 28.32]], "largest_force_eV_per_A": 0.064}, "run_times": ["structure search with the learned potential PET-MAD and D3 (123 atoms): 174 s on 16 vCPUs (Intel Xeon).", "r²SCAN+rVV10 potentials and edges of a bulk crystal in our DFT code (5 atoms): 5 s on 16 vCPUs (AMD EPYC).", "HSE06 band edges of a bulk crystal in our DFT code (5 atoms): 5 s on 16 vCPUs (AMD EPYC).", "r²SCAN+rVV10 relaxation of a slab in our DFT code (123 atoms): 1,436 s on 16 vCPUs (AMD EPYC).", "r²SCAN+rVV10 single point of a slab in our DFT code, 5 runs (48 to 123 atoms): 41 to 403 s each on 16 vCPUs (AMD EPYC).", "r²SCAN+rVV10 relaxation of a slab in our DFT code, 4 runs (48 to 123 atoms): 20 to 318 s each on 16 vCPUs (AMD EPYC, Intel Xeon)."]}